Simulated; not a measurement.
{"series": "Paramagnetic pairs with Ga on a site of Al in θ-Al₂O₃, at the charge 0", "what_changes": "its partner (a small v is a vacancy)", "about": "These values are gathered from the members' own records, and the series may have further members that aren't given here. A pair of members is compared in the methods that have both. The methods disagree on it if two put it in opposite orders, each by more than any stated margin, and it's otherwise too close to tell if one is within that margin. Signs are counted likewise. A percentage is null where the mean size is within the margin. Agreement between methods doesn't show that they're right.", "quantities": [{"quantity": "the principal hyperfine coupling of ²⁷Al, for the shell and along the axis where it's largest in HSE06, in MHz", "methods_and_checks": ["These are calculated by DFT in VASP, in HSE06, a dielectric-dependent PBE0, r²SCAN and PBEsol, all at HSE06's static structure, with no spin–orbit coupling. Even in the hybrids, a small isotropic part can be off by tens of per cent or more for that reason, as each record's tests on radicals show. Each cell has one k-point. For the same spin density a coupling goes as 1/S. Against measured couplings, HSE06's median error in size was 7% for nuclei other than transition-metal guests' own, which passed our check, and 39% for those, which missed it: d³ and d⁵ ions were too small, and the d⁷ and d⁸ ions of Co, Ni and Cu too large."], "members": [{"member": "F_O, S = 1/2", "note": "on site 1 of Al's 2 kinds (4 O at a mean 1.77 Å in the crystal) and site 1 of O's 3 kinds (3 Al at a mean 1.83 Å in the crystal); never the lowest charge", "HSE06": 23.8, "DD-PBE0": 22.0, "r²SCAN": 24.3, "PBEsol": 29.9}, {"member": "H_i, S = 1/2", "note": "on site 1 of Al's 2 kinds (4 O at a mean 1.77 Å in the crystal); never the lowest charge", "HSE06": 20.9, "DD-PBE0": 19.7, "r²SCAN": 22.2, "PBEsol": 26.8}, {"member": "Hf_Al, S = 1/2", "note": "on site 1 of Al's 2 kinds (4 O at a mean 1.77 Å in the crystal) and site 2 of Al's 2 kinds (6 O at a mean 1.93 Å in the crystal); never the lowest charge", "HSE06": 68.4, "DD-PBE0": 64.8, "r²SCAN": 69.7, "PBEsol": 82.8}, {"member": "Mg_Al, S = 1/2", "note": "on site 1 of Al's 2 kinds (4 O at a mean 1.77 Å in the crystal) and site 2 of Al's 2 kinds (6 O at a mean 1.93 Å in the crystal)", "HSE06": -23.6, "DD-PBE0": -24.8, "r²SCAN": -19.6, "PBEsol": -14.3}, {"member": "N_O, S = 1/2", "note": "on site 1 of Al's 2 kinds (4 O at a mean 1.77 Å in the crystal) and site 3 of O's 3 kinds (3 Al at a mean 1.79 Å in the crystal)", "HSE06": -35.6, "DD-PBE0": -37.0, "r²SCAN": -37.6, "PBEsol": -31.9}, {"member": "Si_Al, S = 1/2", "note": "on site 1 of Al's 2 kinds (4 O at a mean 1.77 Å in the crystal) and site 1 of Al's 2 kinds (4 O at a mean 1.77 Å in the crystal); never the lowest charge", "HSE06": 78.3, "DD-PBE0": 74.9, "r²SCAN": 80.0, "PBEsol": 87.8}], "agreement": {"margin": 1.0, "all methods": {"on_each_member's_sign": {"agree": 6, "disagree": 0}, "on_each_pair's_order": {"agree": 15, "disagree": 0}}, "DD-PBE0 against HSE06": {"on_each_member's_sign": {"agree": 6, "disagree": 0}, "on_each_pair's_order": {"agree": 15, "disagree": 0}, "mean_difference": -2.1, "mean_absolute_difference_as_percent_of_the_mean_size": 5.0, "mean_absolute_difference_in_changes_between_members_as_percent_of_their_mean_size": 2.2}, "r²SCAN against HSE06": {"on_each_member's_sign": {"agree": 6, "disagree": 0}, "on_each_pair's_order": {"agree": 15, "disagree": 0}, "mean_difference": 1.13, "mean_absolute_difference_as_percent_of_the_mean_size": 4.3, "mean_absolute_difference_in_changes_between_members_as_percent_of_their_mean_size": 4.0}, "PBEsol against HSE06": {"on_each_member's_sign": {"agree": 6, "disagree": 0}, "on_each_pair's_order": {"agree": 15, "disagree": 0}, "mean_difference": 8.15, "mean_absolute_difference_as_percent_of_the_mean_size": 19.5, "mean_absolute_difference_in_changes_between_members_as_percent_of_their_mean_size": 8.0}}}, {"quantity": "the principal hyperfine coupling of ¹⁷O, for the shell and along the axis where it's largest in HSE06, in MHz", "methods_and_checks": ["These are calculated by DFT in VASP, in HSE06, a dielectric-dependent PBE0, r²SCAN and PBEsol, all at HSE06's static structure, with no spin–orbit coupling. Even in the hybrids, a small isotropic part can be off by tens of per cent or more for that reason, as each record's tests on radicals show. Each cell has one k-point. For the same spin density a coupling goes as 1/S. Against measured couplings, HSE06's median error in size was 7% for nuclei other than transition-metal guests' own, which passed our check, and 39% for those, which missed it: d³ and d⁵ ions were too small, and the d⁷ and d⁸ ions of Co, Ni and Cu too large."], "members": [{"member": "F_O, S = 1/2", "note": "on site 1 of Al's 2 kinds (4 O at a mean 1.77 Å in the crystal) and site 1 of O's 3 kinds (3 Al at a mean 1.83 Å in the crystal); never the lowest charge", "HSE06": -159.0, "DD-PBE0": -161.0, "r²SCAN": -161.0, "PBEsol": -148.0}, {"member": "H_i, S = 1/2", "note": "on site 1 of Al's 2 kinds (4 O at a mean 1.77 Å in the crystal); never the lowest charge", "HSE06": -209.0, "DD-PBE0": -216.0, "r²SCAN": -217.0, "PBEsol": -186.0}, {"member": "Hf_Al, S = 1/2", "note": "on site 1 of Al's 2 kinds (4 O at a mean 1.77 Å in the crystal) and site 2 of Al's 2 kinds (6 O at a mean 1.93 Å in the crystal); never the lowest charge", "HSE06": -177.0, "DD-PBE0": -177.0, "r²SCAN": -184.0, "PBEsol": -178.0}, {"member": "Mg_Al, S = 1/2", "note": "on site 1 of Al's 2 kinds (4 O at a mean 1.77 Å in the crystal) and site 2 of Al's 2 kinds (6 O at a mean 1.93 Å in the crystal)", "HSE06": -291.0, "DD-PBE0": -317.0, "r²SCAN": -249.0, "PBEsol": -148.0}, {"member": "N_O, S = 1/2", "note": "on site 1 of Al's 2 kinds (4 O at a mean 1.77 Å in the crystal) and site 3 of O's 3 kinds (3 Al at a mean 1.79 Å in the crystal)", "HSE06": -41.8, "DD-PBE0": -41.2, "r²SCAN": -47.2, "PBEsol": -45.5}, {"member": "Si_Al, S = 1/2", "note": "on site 1 of Al's 2 kinds (4 O at a mean 1.77 Å in the crystal) and site 1 of Al's 2 kinds (4 O at a mean 1.77 Å in the crystal); never the lowest charge", "HSE06": -252.0, "DD-PBE0": -256.0, "r²SCAN": -253.0, "PBEsol": -234.0}], "agreement": {"margin": 1.0, "all methods": {"on_each_member's_sign": {"agree": 6, "disagree": 0}, "on_each_pair's_order": {"agree": 11, "disagree": 3, "too_close_to_tell": 1}}, "DD-PBE0 against HSE06": {"on_each_member's_sign": {"agree": 6, "disagree": 0}, "on_each_pair's_order": {"agree": 15, "disagree": 0}, "mean_difference": -6.4, "mean_absolute_difference_as_percent_of_the_mean_size": 3.5, "mean_absolute_difference_in_changes_between_members_as_percent_of_their_mean_size": 10.0}, "r²SCAN against HSE06": {"on_each_member's_sign": {"agree": 6, "disagree": 0}, "on_each_pair's_order": {"agree": 14, "disagree": 1}, "mean_difference": 3.1, "mean_absolute_difference_as_percent_of_the_mean_size": 5.8, "mean_absolute_difference_in_changes_between_members_as_percent_of_their_mean_size": 17.4}, "PBEsol against HSE06": {"on_each_member's_sign": {"agree": 6, "disagree": 0}, "on_each_pair's_order": {"agree": 11, "disagree": 3, "too_close_to_tell": 1}, "mean_difference": 31.7, "mean_absolute_difference_as_percent_of_the_mean_size": 17.7, "mean_absolute_difference_in_changes_between_members_as_percent_of_their_mean_size": 52.2}}}]}